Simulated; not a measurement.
{"material": "amorphous Si₄₁Al₃₁Sr₁₉Y₉ oxide", "family": "silicate, aluminate and oxynitride glasses", "design": {"Al": 31, "Mg": 0, "Sr": 19, "La": 0, "Y": 9, "Sc": 0, "Ta": 0, "Ti": 0, "nitrogen": 0}, "nominal_atomic_percent": {"Si": 15.71, "Al": 11.88, "Sr": 7.28, "Y": 3.45, "O": 61.69}, "method": "One small cell of this glass, which a learned potential quenched from the melt. r²SCAN in the DFT code relaxed the atoms without spin, in a cell whose volume the potential had set, and HSE06 was run on the result. A gap lies between a cell's highest filled and lowest empty levels at Γ, so tail and defect states count. The formation energy is from the elements' crystals and O₂ and N₂ molecules, with no correction. The quench is many orders of magnitude faster than any real melt's, and the glass has no hydrogen or pores, so a deposited film may be denser or lighter. This composition may crystallise or unmix when it is really melted.", "check_against_measurements": "None of these values has been checked against measurements.", "atoms_in_the_cell": {"Al": 9, "O": 50, "Si": 13, "Sr": 6, "Y": 3}, "shows_crystalline_order": false, "formation_energy_ev_per_atom": -3.181, "r2scan_gap_ev": 4.689, "hse06_gap_ev": 5.72, "relaxation": {"converged": true, "steps": 9, "energy_change_ev": -0.123, "largest_force_left_ev_per_angstrom": 0.041}, "structure_from_the_learned_potential": {"cubic_cell_side_angstrom": 10.477, "positions_angstrom": {"Al": [[3.218, 5.537, 7.991], [5.472, 3.068, 4.485], [0.658, 4.086, 4.798], [7.039, 6.763, 2.999], [9.83, 2.451, 2.165], [9.086, 0.183, 8.987], [5.028, 8.742, 1.694], [1.716, 2.215, 9.018], [7.762, 2.887, 10.245]], "O": [[5.524, 1.868, 3.185], [1.999, 3.097, 5.351], [10.221, 0.435, 7.687], [0.857, 5.221, 10.269], [4.132, 1.018, 1.117], [9.871, 10.287, 0.035], [4.524, 4.402, 3.941], [7.288, 8.163, 4.086], [0.718, 1.573, 1.496], [1.775, 0.592, 9.752], [10.308, 1.371, 5.202], [3.481, 5.444, 9.753], [1.428, 5.713, 4.763], [8.027, 7.002, 1.59], [9.444, 5.541, 8.493], [3.811, 4.141, 7.158], [7.83, 9.471, 8.795], [7.216, 6.951, 8.539], [7.684, 5.418, 3.919], [7.537, 5.292, 6.675], [7.231, 4.39, 9.295], [2.587, 5.071, 1.798], [8.397, 8.212, 6.518], [2.624, 1.804, 7.541], [8.321, 1.799, 8.961], [2.081, 0.025, 4.044], [4.446, 2.09, 5.598], [4.095, 6.996, 7.765], [4.938, 8.58, 0.009], [7.056, 3.257, 5.226], [4.31, 7.695, 5.192], [2.437, 3.158, 10.316], [0.346, 3.245, 8.459], [7.806, 0.691, 5.498], [6.143, 10.096, 2.113], [1.496, 5.537, 7.755], [9.704, 7.038, 4.527], [9.439, 9.523, 4.264], [1.519, 7.835, 3.451], [6.578, 1.906, 0.627], [5.417, 7.043, 2.354], [8.848, 1.208, 2.959], [0.222, 3.614, 3.168], [3.485, 9.566, 6.943], [3.686, 8.905, 2.754], [8.95, 3.377, 0.971], [5.883, 8.794, 7.072], [9.517, 4.118, 5.593], [1.038, 8.258, 6.038], [1.387, 9.53, 1.546]], "Si": [[2.406, 4.726, 0.247], [0.868, 0.262, 0.576], [4.322, 8.178, 6.72], [7.952, 4.588, 5.259], [0.84, 7.236, 4.851], [7.325, 8.395, 7.732], [9.054, 0.649, 4.477], [5.613, 1.177, 1.7], [8.66, 8.236, 4.936], [7.86, 5.465, 8.24], [3.236, 2.853, 6.394], [0.409, 4.879, 8.704], [2.156, 9.307, 2.987]], "Sr": [[5.439, 10.222, 4.771], [5.663, 6.327, 10.369], [8.442, 9.39, 1.745], [2.738, 2.472, 2.738], [9.934, 5.579, 1.874], [4.238, 10.467, 9.274]], "Y": [[9.074, 2.174, 6.89], [3.619, 6.252, 3.597], [1.428, 10.385, 6.253]]}}, "structure_relaxed_by_dft": {"cubic_cell_side_angstrom": 10.477, "positions_angstrom": {"Al": [[3.197, 5.559, 7.97], [5.5, 3.106, 4.512], [0.656, 4.091, 4.791], [7.089, 6.775, 3.042], [9.818, 2.471, 2.163], [9.059, 0.214, 8.963], [5.02, 8.714, 1.706], [1.711, 2.2, 8.978], [7.743, 2.872, 10.25]], "O": [[5.544, 1.922, 3.192], [2.023, 3.121, 5.303], [10.186, 0.426, 7.655], [0.895, 5.162, 10.268], [4.124, 0.993, 1.165], [9.809, 10.395, 0.04], [4.583, 4.459, 3.976], [7.292, 8.151, 4.161], [0.732, 1.639, 1.475], [1.744, 0.589, 9.744], [10.332, 1.37, 5.183], [3.491, 5.467, 9.731], [1.437, 5.715, 4.742], [8.106, 7.033, 1.66], [9.435, 5.513, 8.559], [3.777, 4.157, 7.14], [7.79, 9.504, 8.832], [7.237, 6.967, 8.583], [7.674, 5.389, 3.941], [7.55, 5.303, 6.715], [7.197, 4.413, 9.341], [2.679, 4.991, 1.768], [8.423, 8.3, 6.58], [2.596, 1.79, 7.489], [8.27, 1.818, 8.923], [2.122, 10.407, 4.012], [4.445, 2.111, 5.588], [4.062, 7.015, 7.722], [5.065, 8.604, 0.013], [7.079, 3.254, 5.298], [4.306, 7.756, 5.149], [2.513, 3.135, 10.227], [0.338, 3.231, 8.449], [7.841, 0.689, 5.466], [6.081, 10.08, 2.225], [1.47, 5.542, 7.742], [9.67, 7.005, 4.658], [9.462, 9.503, 4.28], [1.367, 7.811, 3.404], [6.598, 1.838, 0.655], [5.476, 7.037, 2.36], [8.875, 1.185, 2.946], [0.195, 3.649, 3.16], [3.505, 9.591, 6.941], [3.534, 8.68, 2.561], [8.929, 3.383, 0.965], [5.888, 8.769, 7.086], [9.531, 4.119, 5.612], [1.115, 8.236, 6.015], [1.278, 9.565, 1.527]], "Si": [[2.455, 4.683, 0.213], [0.822, 0.317, 0.567], [4.317, 8.199, 6.691], [7.971, 4.598, 5.298], [0.814, 7.217, 4.852], [7.32, 8.411, 7.769], [9.096, 0.632, 4.455], [5.605, 1.165, 1.747], [8.667, 8.247, 4.993], [7.854, 5.471, 8.287], [3.226, 2.863, 6.379], [0.416, 4.854, 8.704], [2.076, 9.235, 2.926]], "Sr": [[5.534, 10.279, 4.837], [5.643, 6.334, 10.381], [8.391, 9.406, 1.705], [2.773, 2.473, 2.727], [9.972, 5.593, 1.805], [4.201, 10.436, 9.314]], "Y": [[9.043, 2.156, 6.84], [3.639, 6.278, 3.564], [1.448, 10.36, 6.218]]}}, "run_times": ["a learned potential's quench at 7 K/ps in LAMMPS, 4 melts to a run, 4 runs (399 to 402 atoms): 4,333 to 4,568 s each on 4 vCPUs (AMD EPYC).", "a learned potential's quench of 6 small cells in LAMMPS (78 atoms): 253 s on 4 vCPUs (AMD EPYC).", "r²SCAN relaxation, 6 runs (76 to 81 atoms): 38 to 66 s each on 16 vCPUs (AMD EPYC, Intel Xeon).", "r²SCAN single point, 6 runs (76 to 81 atoms): 10 to 12 s each on 16 vCPUs (AMD EPYC, Intel Xeon).", "HSE06 single point, 6 runs (76 to 81 atoms): 18 to 26 s each on 16 vCPUs (AMD EPYC, Intel Xeon)."]}